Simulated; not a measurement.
{"series": "Adsorption of pyridine on monoclinic ZrO₂(001)", "what_changes": "how the surface is ended", "about": "These values are gathered from the members' own records, and the series may have further members that aren't given here. A pair of members is compared in the methods that have both. The methods disagree on it if two put it in opposite orders, each by more than any stated margin, and it's otherwise too close to tell if one is within that margin. Signs are counted likewise. A percentage is null where the mean size is within the margin. Agreement between methods doesn't show that they're right.", "quantities": [{"quantity": "adsorption energy, in eV", "methods_and_checks": ["Plane-wave PAW DFT, with one adsorbate in a periodic slab's cell. A learned potential proposed the poses, r²SCAN+rVV10 relaxed the best, and the other functionals took its lowest structure, which they relaxed again on metals and left as it was elsewhere, so another form may be lower in them. Each value is for the lowest structure found in which the adsorbate stays whole, counted from the clean slab and the free adsorbate, and is negative for binding. A member that reacted in every start, or in effect in its lowest structure, is missing. Reactions weren't searched for and no barrier was calculated, so a member with no remark on a lower product may be only metastable too. Members can also differ in their cell, as each one's coverage shows, and unlike surfaces in their slab's thickness and in how fully they're ended."], "members": [{"member": "bare monoclinic ZrO₂(001)", "note": "0.9 per nm²; N bonded to the surface's Zr at 2.33 Å, with 1 Zr–O bond of the slab opened; counted from a metastable form of the clean slab", "r²SCAN+rVV10": -2.0, "rev-vdW-DF2": -1.77, "RPBE-D3": -1.57, "HSE06-D3": -2.21, "ωB97M-V": -2.12}, {"member": "fluorinated monoclinic ZrO₂(001), with 7.5 bridging F per nm²", "note": "0.9 per nm²; N bonded to the surface's Zr at 2.41 Å; its class is unchecked against measurements", "r²SCAN+rVV10": -1.53, "rev-vdW-DF2": -1.34, "RPBE-D3": -1.24, "HSE06-D3": -1.55, "ωB97M-V": -1.59}, {"member": "hydroxylated monoclinic ZrO₂(001), with 7.5 bridging OH per nm²", "note": "0.9 per nm²; N bonded to the surface's Zr at 2.46 Å; its class is unchecked against measurements", "r²SCAN+rVV10": -1.07, "rev-vdW-DF2": -0.91, "RPBE-D3": -0.78, "HSE06-D3": -1.09, "ωB97M-V": -1.1}], "agreement": {"margin": 0.05, "all methods": {"on_each_member's_sign": {"agree": 3, "disagree": 0}, "on_each_pair's_order": {"agree": 3, "disagree": 0}}, "rev-vdW-DF2 against r²SCAN+rVV10": {"on_each_member's_sign": {"agree": 3, "disagree": 0}, "on_each_pair's_order": {"agree": 3, "disagree": 0}, "mean_difference": 0.193, "mean_absolute_difference_as_percent_of_the_mean_size": 12.6, "mean_absolute_difference_in_changes_between_members_as_percent_of_their_mean_size": 7.5}, "RPBE-D3 against r²SCAN+rVV10": {"on_each_member's_sign": {"agree": 3, "disagree": 0}, "on_each_pair's_order": {"agree": 3, "disagree": 0}, "mean_difference": 0.337, "mean_absolute_difference_as_percent_of_the_mean_size": 22.0, "mean_absolute_difference_in_changes_between_members_as_percent_of_their_mean_size": 15.1}, "HSE06-D3 against r²SCAN+rVV10": {"on_each_member's_sign": {"agree": 3, "disagree": 0}, "on_each_pair's_order": {"agree": 3, "disagree": 0}, "mean_difference": -0.0833, "mean_absolute_difference_as_percent_of_the_mean_size": 5.4, "mean_absolute_difference_in_changes_between_members_as_percent_of_their_mean_size": 20.4}, "ωB97M-V against r²SCAN+rVV10": {"on_each_member's_sign": {"agree": 3, "disagree": 0}, "on_each_pair's_order": {"agree": 3, "disagree": 0}, "mean_difference": -0.07, "mean_absolute_difference_as_percent_of_the_mean_size": 4.6, "mean_absolute_difference_in_changes_between_members_as_percent_of_their_mean_size": 9.7}}}]}